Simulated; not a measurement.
{"film": "amorphous In–Ga–Zn oxide (In:Ga:Zn = 3:1:1)", "defect": "one H in an oxygen vacancy", "series": "Single H atoms in oxygen vacancies in amorphous In–Ga–Zn oxide (In:Ga:Zn = 3:1:1), from site to site", "method": "Plane-wave PAW DFT in our DFT code, at the one k-point (¼, ¼, ¼) and at the film's own fixed lattice. r²SCAN found the structures, with the middle of a smooth cutoff at 330 eV in the searches and then at 540 eV. HSE06, DD-PBE0 and HISS are single points at those structures, at 510 eV. DD-PBE0 has 1/ε∞ = 0.26 of exact exchange, by the film's calculated ε∞, and HISS is a double range-separated hybrid. An even number of electrons was relaxed without spin, and then tested for a lower magnetic state in r²SCAN, but in the hybrids only at saddles with a narrow gap. \"HSE06, relaxed\" is no single point, but has each structure converged again in HSE06. At each charge DFT relaxed starting structures about the site, and for a full shell that stayed there a learned potential proposed more. The lowest form at the site was taken, which needn't be the lowest in the cell. Where hops were searched, it then settled, step by step, into any lower minimum that it reaches with its electrons kept, either over less than 0.2 eV or, if that minimum is no hop away, by a way no higher than its lowest hop. Values are for the settled form unless they say otherwise. Only forms with the H on metal were searched, and a hydroxyl beside trapped electrons may lie lower. Further electrons count as the defect's if a metal within 4.2 Å of the H has a good share of them, so their trap may be a new bond beside it. Some starts at −1 moved metals or an O by 1 to 3 Å to make room for one, and how fast such a form arises is unknown. The learned potential followed up only the first round of those starts, and only where that gave a new or lower form. A hop moves an O or H by over 1.5 Å to another site, or changes what an H is bonded to. It keeps any trapped electrons at every minimum and saddle on its way, and in r²SCAN has a barrier back of at least 0.15 eV. Its barrier is r²SCAN's highest saddle over the start, with no zero-point energy or correction for images. Where it has several, those within 0.1 eV of that one were tested too, and some lower ones, as where its prefactor is large. Its rate adds the waiting time over any of them that lengthens the wait by a quarter or more in some method. An untested one may still be the slowest. A rate is along that one way, and counts no time in any minimum but the start. A hop's end may fall further. A single hop may be undone, so these aren't the activation energies of diffusion. Climbing-image nudged elastic bands (NEBs) ran towards the likeliest neighbouring minima. A saddle was sought at each hump, and any that converged was relaxed down both sides, until saddles, or NEBs with no hump, joined the two ends, or a few rounds had run. The lowest hops found are given, with each sort of end in turn. Rates are from harmonic transition-state theory with quantum modes and no thermal expansion, times Skodje and Truhlar's tunnelling factor for a parabolic barrier. A prefactor is one saddle's rate divided by exp(−barrier/kT), so it includes the zero-point energy, which the barrier leaves out. Every method's rate has r²SCAN's prefactor, in which any other mode within 15 cm⁻¹ of zero counts as 15. The modes are the whole cell's, at the lower cutoff. Structures and charges are r²SCAN's. In, Ga and Zn count as bonded to O within 2.65, 2.35 and 2.5 Å, and to H within 2.45, 2.2 and 2.25. A bond to O is broken or made if it passes that by 0.15 Å on both sides. Coordinates are in Å from the O, the vacant site, the H or the middle of two H.", "film's_making": "The film is modelled by 8 cubic, periodic and stoichiometric cells of 168 atoms, with no surface and no hydrogen of their own. A learned potential cooled each from a melt, at 10 K/ps from 1,900 to 700 K, at no pressure. r²SCAN relaxed the cells to zero pressure, though a cube keeps a shear stress of about 1 GPa, and aged them: it put a vacancy (neutral, and +2) or a proton at each O, or a hydride beside each metal atom, relaxed, undid that and relaxed again, and kept any form that was over 0.04 eV lower with no O–O or metal–metal bond. A wider search can still find lower ones. A sputtered or ALD film isn't made so, and its structure may differ.", "known_errors": "At 34 sites r²SCAN's search was repeated with twice the effort and another seed. Of their 50 lowest barriers, 37 stayed within 0.05 eV. The rest moved by a median of 24%, and three several-fold, mostly as the defect began in another form. At the full cutoff and with opposite finite differences, 12 hops' r²SCAN prefactors moved by 0.08 of a decade (root mean square; 20%), but the harmonic approximation itself wasn't tested. Converged again in cells eight times as large, in r²SCAN at the lower cutoff, 61 barriers moved by 0.10 eV (root mean square; 12% of their mean), and most where the defect rearranges the film widely. Nine more had saddles whose filled level lay over r²SCAN's conduction edge or within 0.3 eV of it, and at least four of those ionised. Even with their electrons kept at the defect, the nine fell by 25% on average (17% in HSE06 at those structures), and two by over 75%. At the same structures, 31 r²SCAN barriers differed in VASP by 0.05 eV (root mean square; 6%). Against the RPA at the same structures, 36 barriers of defects with H were on average 12% lower in r²SCAN, and 7 to 8% in HSE06 and DD-PBE0, while HISS's scattered by 12%. For 24 of bare vacancies, the root mean square difference was 5% in HSE06 and DD-PBE0, 10% in r²SCAN and 14% in HISS.", "lab_check": "We found no measured barrier or rate that is known to be this defect's, so these values are unchecked. Models of films' anneals and transistors' drift that were built on like calculations have missed their tests against measurements.", "cell": {"atoms": "In42 Ga14 Zn14 O98", "side_Å": 12.97, "film's_density_g/cm³": 6.27}, "site": "cell 8, site 110 (In2Zn2), an O that was chosen at random, apart from its cell's others", "charges": [{"charge": "+1", "start": {"vacant_O_site_in_the_perfect_film": {"its_metals_(and_how_many_O_each_has)": "Zn at 1.94 Å (5 O), Zn at 1.95 Å (4 O), In at 2.17 Å (6 O), In at 2.40 Å (6 O)", "Bader_charge_e": -1.3, "electron's_potential_energy_over_the_mean_at_O_eV": 0.33}, "hydrogen_is": "H on metal", "hydrogen": [{"nearest_O_Å": 2.833, "its_metals": "Zn at 1.76 Å (3 O), Zn at 1.79 Å (4 O)", "Bader_charge_e": -0.48}]}, "search": "36 relaxations at neighbouring places, 21 NEBs and 28 saddles", "ionising": "It can give electrons to the conduction band, as it becomes a hydroxyl. In r²SCAN the lowest such way found has its top 1.69 eV over the start. That is only an upper bound, and has no rate, since the band lies well over its true edge at this k-point.", "hops": [{"hop": "from H on metal to a hydroxyl", "saddles_on_the_way": 1, "H_moves_Å": [2.98], "film's_change": {"furthest_move": "Zn by 0.57 Å", "move_over_0.5_Å": "2 Zn", "bonds_broken": "1 In–O and 1 Zn–O", "bonds_made": "1 Zn–O"}, "saddle": {"its_unstable_mode_moves_most": "H", "hydrogen": [{"nearest_O_Å": 1.456, "its_metals": "Zn at 1.87 Å (3 O), Zn at 2.06 Å (4 O)", "Bader_charge_e": -0.02}], "atoms_within_3.5_Å_of_the_moving_H_xyz": "H 0.00 0.00 0.00; O 0.37 0.00 -1.41; Zn 0.86 -0.72 1.50; Zn -1.63 0.56 1.12; In -1.02 1.46 -1.80; In 2.42 0.53 -0.90; O -2.64 0.64 -0.76; O 2.60 -0.91 0.69; O -2.39 -1.42 0.99; O 0.85 -2.72 -0.95; Zn -0.96 -2.90 0.22; O 2.33 1.98 0.60; O 0.04 -2.42 2.09; O -0.27 3.19 -1.02; O -1.88 -2.39 -1.51; In -0.02 -2.05 -2.74", "imaginary_wavenumber_cm⁻¹": 1290}, "end": {"hydrogen_is": "a hydroxyl", "hydrogen": [{"nearest_O_Å": 1.036, "next_O_Å": 1.5, "between_those_O_Å": 2.51, "nearest_O's_metals": "In at 2.05 Å (4 O), In at 2.17 Å (5 O)", "Bader_charge_e": 0.62}], "trapped_electrons": {"of_the_highest_filled_level": "Zn with 3 O has 22% (and gains 0.58 e), Zn with 3 O has 18% (and gains 0.45 e)", "closest_of_those_metals": "Zn–Zn at 2.66 Å, against 3.69 in the perfect film"}}, "end_over_the_start_eV": {"r²SCAN": 0.27, "HSE06": 0.14, "DD-PBE0": 0.16, "HISS": 0.28, "HSE06, relaxed": 0.14}, "barrier_eV": {"r²SCAN": 1.42, "HSE06": 1.55, "DD-PBE0": 1.58, "HISS": 1.89, "HSE06, relaxed": 1.54}, "barrier's_range_across_methods": {"eV": 0.48, "percent_of_their_mean": 30}, "zero-point_change_eV": -0.07, "rates": {"100 °C": {"prefactor_THz": 230.0, "log10_of_the_rate_per_second": {"r²SCAN": -4.8, "HSE06": -6.5, "DD-PBE0": -6.9, "HISS": -11.2, "HSE06, relaxed": -6.4}, "range_in_decades": 6.4, "H's_rate_over_D's": 3.6}, "250 °C": {"prefactor_THz": 74.0, "log10_of_the_rate_per_second": {"r²SCAN": 0.2, "HSE06": -1.0, "DD-PBE0": -1.3, "HISS": -4.4, "HSE06, relaxed": -1.0}, "range_in_decades": 4.6, "H's_rate_over_D's": 2.0}, "400 °C": {"prefactor_THz": 50.0, "log10_of_the_rate_per_second": {"r²SCAN": 3.1, "HSE06": 2.1, "DD-PBE0": 1.9, "HISS": -0.5, "HSE06, relaxed": 2.2}, "range_in_decades": 3.6, "H's_rate_over_D's": 1.7}}}, {"hop": "from H on metal to a hydroxyl", "saddles_on_the_way": 1, "H_moves_Å": [2.93], "film's_change": {"furthest_move": "O by 0.41 Å"}, "saddle": {"its_unstable_mode_moves_most": "H", "hydrogen": [{"nearest_O_Å": 1.419, "next_O_Å": 2.81, "between_those_O_Å": 2.86, "nearest_O's_metals": "In at 2.16 Å (5 O), In at 2.18 Å (5 O), In at 2.36 Å (6 O)", "its_metals": "Zn at 1.96 Å (3 O), In at 2.24 Å (5 O)", "Bader_charge_e": -0.06}], "atoms_within_3.5_Å_of_the_moving_H_xyz": "H 0.00 0.00 0.00; O 1.19 0.74 -0.24; Zn 0.27 -1.77 0.80; In 0.67 1.07 1.85; Zn -2.26 -0.44 0.42; In 1.73 -0.70 -1.77; O 1.98 -2.00 -0.07; O 1.36 -0.91 2.37; O -1.00 2.09 -1.80; O -0.09 -1.11 -2.77; In -1.55 0.26 -2.54; O -0.18 2.89 0.87; Ga -1.65 2.72 -0.23; O -2.92 1.52 0.39", "imaginary_wavenumber_cm⁻¹": 1431}, "end": {"hydrogen_is": "a hydroxyl", "hydrogen": [{"nearest_O_Å": 0.994, "next_O_Å": 1.73, "between_those_O_Å": 2.72, "nearest_O's_metals": "In at 2.22 Å (5 O), In at 2.29 Å (5 O), In at 2.31 Å (5 O)", "Bader_charge_e": 0.61}], "trapped_electrons": {"of_the_highest_filled_level": "Zn with 4 O has 19% (and gains 0.50 e), Zn with 3 O has 19% (and gains 0.47 e), In with 5 O has 5% (and gains 0.16 e)", "closest_of_those_metals": "Zn–Zn at 2.72 Å, against 3.69 in the perfect film"}}, "end_over_the_start_eV": {"r²SCAN": 0.06, "HSE06": 0.04, "DD-PBE0": 0.07, "HISS": 0.31, "HSE06, relaxed": 0.04}, "barrier_eV": {"r²SCAN": 1.65, "HSE06": 1.71, "DD-PBE0": 1.74, "HISS": 2.04, "HSE06, relaxed": 1.71}, "barrier's_range_across_methods": {"eV": 0.38, "percent_of_their_mean": 22}, "zero-point_change_eV": -0.08, "rates": {"100 °C": {"prefactor_THz": 1200.0, "log10_of_the_rate_per_second": {"r²SCAN": -7.2, "HSE06": -8.0, "DD-PBE0": -8.4, "HISS": -12.4, "HSE06, relaxed": -8.0}, "range_in_decades": 5.2, "H's_rate_over_D's": 5.5}, "250 °C": {"prefactor_THz": 260.0, "log10_of_the_rate_per_second": {"r²SCAN": -1.5, "HSE06": -2.1, "DD-PBE0": -2.4, "HISS": -5.2, "HSE06, relaxed": -2.1}, "range_in_decades": 3.7, "H's_rate_over_D's": 2.2}, "400 °C": {"prefactor_THz": 160.0, "log10_of_the_rate_per_second": {"r²SCAN": 1.8, "HSE06": 1.4, "DD-PBE0": 1.2, "HISS": -1.0, "HSE06, relaxed": 1.4}, "range_in_decades": 2.9, "H's_rate_over_D's": 1.8}}}, {"hop": "H moves among the metals", "saddles_on_the_way": 2, "H_moves_Å": [4.38], "film's_change": {"furthest_move": "Zn by 1.30 Å", "move_over_0.5_Å": "2 Zn and 1 O", "bonds_broken": "1 Zn–O", "bonds_made": "2 In–O and 2 Zn–O"}, "saddle": {"its_unstable_mode_moves_most": "H", "hydrogen": [{"nearest_O_Å": 2.272, "its_metals": "Zn at 1.57 Å (3 O), In at 2.29 Å (5 O)", "Bader_charge_e": -0.38}], "atoms_within_3.5_Å_of_the_moving_H_xyz": "H 0.00 0.00 0.00; Zn 0.59 -0.49 -1.37; O -1.48 0.47 1.66; In -2.28 -0.10 -0.24; O 1.38 1.90 -0.06; O -1.28 -1.46 -1.40; In 0.52 1.65 1.82; O 1.23 -0.18 2.56; O 1.68 0.48 -2.59; O 1.57 -2.22 -1.95; In -0.10 -3.20 -1.22; Zn 2.85 -0.82 1.76; In 3.04 1.23 -1.11", "imaginary_wavenumber_cm⁻¹": 375}, "end": {"hydrogen_is": "H on metal", "hydrogen": [{"nearest_O_Å": 2.488, "its_metals": "Zn at 1.65 Å (4 O), Zn at 1.69 Å (3 O)", "Bader_charge_e": -0.43}]}, "end_over_the_start_eV": {"r²SCAN": 1.33, "HSE06": 1.3, "DD-PBE0": 1.3, "HISS": 1.3, "HSE06, relaxed": 1.3}, "barrier_eV": {"r²SCAN": 2.19, "HSE06": 2.22, "DD-PBE0": 2.23, "HISS": 2.27, "HSE06, relaxed": 2.22}, "barrier's_range_across_methods": {"eV": 0.08, "percent_of_their_mean": 3}, "zero-point_change_eV": 0.0, "rates": {"100 °C": {"prefactor_THz": 10.0, "log10_of_the_rate_per_second": {"r²SCAN": -16.6, "HSE06": -17.0, "DD-PBE0": -17.0, "HISS": -17.6, "HSE06, relaxed": -16.9}, "range_in_decades": 1.0, "H's_rate_over_D's": 1.1}, "250 °C": {"prefactor_THz": 12.0, "log10_of_the_rate_per_second": {"r²SCAN": -8.0, "HSE06": -8.3, "DD-PBE0": -8.3, "HISS": -8.8, "HSE06, relaxed": -8.3}, "range_in_decades": 0.7, "H's_rate_over_D's": 1.2}, "400 °C": {"prefactor_THz": 14.0, "log10_of_the_rate_per_second": {"r²SCAN": -3.3, "HSE06": -3.5, "DD-PBE0": -3.5, "HISS": -3.9, "HSE06, relaxed": -3.5}, "range_in_decades": 0.6, "H's_rate_over_D's": 1.2}}}]}], "note_on_the_runs": "A run of rough relaxations has up to four, with the time of all and the steps of the longest.", "run_times": ["rough r²SCAN relaxations of a search, in our DFT code, 9 runs (168 atoms): 294 to 513 s each on 8 vCPUs (AMD EPYC).", "rough r²SCAN bands, with their saddles and descents, in our DFT code, 21 runs (168 atoms): 371 to 2,413 s each on 8 vCPUs (AMD EPYC).", "r²SCAN saddle search and single point, in our DFT code, 4 runs (168 atoms): 282 to 427 s each on 8 vCPUs (AMD EPYC).", "single points in HSE06, DD-PBE0, HISS, with the search for lower states, in our DFT code, 6 runs (168 atoms): 37 to 49 s each on one H200.", "HSE06 saddle search and single point, in our DFT code, 3 runs (168 atoms): 30 to 35 s each on one H200.", "r²SCAN relaxation and single point, in our DFT code, 3 runs (168 atoms): 222 to 226 s each on 8 vCPUs (AMD EPYC).", "HSE06 relaxation and single point, in our DFT code, 3 runs (168 atoms): 20 to 26 s each on one H200.", "the whole cell's rough r²SCAN force constants, by finite differences, in our DFT code, 4 runs (168 atoms): 153 to 206 s each on one H200."]}